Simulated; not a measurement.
{"formula": "Ni8RhS8", "space_group": "Fm-3m", "property": "magnetic ground state among collinear orders", "method": {"name": "r²SCAN", "program": "dft", "known_error": "On metals of V to Ni other than oxides and halides in our tests, it told rightly whether a magnet has a net moment or is an antiferromagnet in 82 of 96, made strong magnets' net moments 14% too large on average, and gave moments to 13 of 22 that have no magnetic order. Its competing phases and elements may have used any of our builds. Put on one zero, their energies agreed within 0.13 meV per atom in nine of ten, but about one magnetic run in fifty ended in another state."}, "notes": ["The moments are spins alone, and a site's is that within a sphere whose radius is about 0.4 of its atom's shortest bond.", "A label such as S2 counts that element's sites, in the structure's order.", "The polarisation is averaged over about 0.1 eV.", "Moments that are too large can reverse the polarisation's sign, as they do in iron.", "In our tests r²SCAN made most magnetic metals' net moments too large, a few by over half. A weak moment can be several times too large, and even a large one may not be real."], "caution": "Some of these results are doubtful; see the notes after them.", "structure": {"cell": {"a": 9.997}, "sites": [["Ni", "32f", 0.373, 0.373, 0.373], ["Rh", "4a", 0, 0, 0], ["S", "8c", 0.25, 0.25, 0.25], ["S", "24e", 0.2426, 0, 0]], "relaxed_in": "r²SCAN", "starting_structure": "a guess, made by putting other elements into another crystal's structure, and relaxing or resizing it with learned potentials"}, "values": {"magnetic_order": "ferromagnetic", "kind_of_order_is_decided_in_this_method": false, "net_moment_μB_per_formula_unit": 3.68, "magnetisation_T": 0.17, "site_moments_μB": {"Ni": 0.35, "Rh": 0.15, "S2": 0.09}, "spin_polarisation_at_fermi_level_percent": 55, "list_of_orders": [{"order": "parallel spins", "energy_meV_per_magnetic_atom": 0}, {"order": "spins opposed in 2/3 of the Ni–Ni pairs at 3.48 Å (0.1 μB on Rh)", "energy_meV_per_magnetic_atom": 3.0}, {"order": "no moments", "energy_meV_per_magnetic_atom": 12.6}]}, "ground_state": {"method": "r²SCAN", "program": "dft", "energy_above_hull_meV_per_atom": 0}, "notes_on_the_results": {"notes": ["By their coarse meshes of k-points, the list's energies can be several meV off.", "The magnetic order is undecided, since the lowest states are too close to rank with confidence. One of them has opposed spins and no net moment, and the values are for another. DFT often gives a metal weak moments that the real one lacks, so this one's may not be real.", "This is the lowest state found from 26 collinear starts. The list's distances and energies, per Ni, are from rougher runs with fewer k-points, on the structure relaxed from parallel spins. With the full k-points, and relaxed only where that promised a gain, the best other state lies 3.3 meV per Ni higher."]}}